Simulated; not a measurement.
{"material": "P-4m2 InGaSb₂(100) [zincblende (110)] on P-4m2 CdZnTe₂(100) [zincblende (110)]", "family": "junctions of semiconductors and insulators", "design": {"substrate": "CdZnTe2", "film": "InGaSb2", "fit": 1}, "method": "One abrupt interface between two stoichiometric slabs in vacuum, at 0 K, with the film strained to the substrate. Indices are on the axes of each space group's standard setting. Each crystal was relaxed beforehand in r²SCAN+rVV10 in VASP. The learned potential PET-MAD ranked its faces and endings, and with D3 chose the arrangement, and but for magnetic metals and some other magnets set the film's thinning and inner displacements and each slab's far face, which DFT holds as they are. r²SCAN+rVV10 in our DFT code (PAW, 480 eV, dipole correction) relaxed up to 6 Å on each side of the interface, and the same atoms of each slab alone, for up to three pairs of endings. The values are those of the pair with the highest work of separation less the cost of its two cuts, which is the potential's less what the bare slabs gain in DFT. Band edges are those of the unstrained bulk crystals in HSE06, plus any spin–orbit shift from r²SCAN in VASP, lined up by the atoms' potentials in each slab's middle, and followed to the interface along any field there.", "check_against_measurements": {"summary": "The valence offsets were compared with published measurements on 103 pairs, whatever face was measured, and the conduction offsets on 40, many of them derived from measured gaps. They were 0.91 and 0.93 eV off (root mean square). Half of the valence offsets were within 0.38 eV, but 19 missed by over 1 eV, and the worst by 3.9 eV. Sorted afterwards, those with a face that is said to be made neutral by a partly filled plane, or with a warning of a field, did no better than predicting no change, and those with a gap of over 6 eV were about 1.2 eV off. The work and the dipole are unchecked. About a fifth of the library was added after this comparison: most of its magnets, ordered alloys and semimetals, every crystal of over 24 atoms, and those with Pr, Nd or a noble gas.", "properties": {"valence offset": {"bar": "missed, with a mean error in a change of 0.92 eV, against a bar of 0.35 and 1.76 for predicting no change", "least_change_taken_as_resolved": "0.95 eV"}, "conduction offset": {"bar": "missed, with a mean error in a change of 0.70 eV, against a bar of 0.35 and 1.42 for predicting no change", "least_change_taken_as_resolved": "0.95 eV"}}}, "warnings": ["Under this face, CdZnTe₂'s ordered cell has planes with unlike shares of Cd and Zn, where a random alloy's are alike. So its bare levels and the values belong to this ordering and ending, and needn't be the alloy's.", "Under this face, InGaSb₂'s ordered cell has planes with unlike shares of In and Ga, where a random alloy's are alike. So its bare levels and the values belong to this ordering and ending, and needn't be the alloy's.", "CdZnTe₂ is a small ordered cell, which stands for a crystal whose mixed atoms are usually disordered. Its gap and band edges may differ from a random one's by a few tenths of an eV.", "InGaSb₂ is a small ordered cell, which stands for a crystal whose mixed atoms are usually disordered. Its gap and band edges may differ from a random one's by a few tenths of an eV.", "Nothing tests how far the two crystals would react in time, or whether this interface could be grown. Other faces, endings or oxygen contents can give very different values."], "caution": "Some of these results are doubtful; see the notes after them.", "substrate": {"formula": "CdZnTe2", "space_group": "P-4m2", "lattice_lengths_A": [4.431, 4.431, 6.381], "face": "(100)", "cells_in_the_ending": 1, "outer_planes_before_relaxing": "ZnTe, CdTe at 2.2 Å", "on_the_relaxed_bare_face": "each element's outermost atom lies at a depth of 0.0 Å for Te, 0.8 Å for Zn and 2.3 Å for Cd", "hse06_gap_eV": 1.53, "r2scan_rvv10_gap_without_spin_orbit_coupling_eV": 1.36, "spin_orbit_coupling_included": true, "bare_ionisation_energy_eV": 5.42, "bare_electron_affinity_eV": 3.89}, "film": {"formula": "InGaSb2", "space_group": "P-4m2", "lattice_lengths_A": [4.445, 4.445, 6.388], "face": "(100)", "cells_in_the_ending": 1, "outer_planes_before_relaxing": "GaSb, InSb at 2.2 Å", "on_the_relaxed_bare_face": "each element's outermost atom lies at a depth of 0.0 Å for Sb, 0.9 Å for Ga and 2.4 Å for In", "note": "The lattice lengths are the unstrained crystal's, and the bare levels the strained film's.", "hse06_gap_eV": 0.11, "r2scan_rvv10_gap_without_spin_orbit_coupling_eV": 0.06, "spin_orbit_coupling_included": true, "bare_ionisation_energy_eV": 4.58, "bare_electron_affinity_eV": 4.47}, "fit": "1 cell of InGaSb₂(100) on 1 of CdZnTe₂(100), with [010] along [010], in 28.3 Å² and 40 atoms; the film is strained by −0.1% and −0.3% in the plane and +0.2% along its normal", "values": {"valence_offset_eV": 0.78, "conduction_offset_eV": -0.64, "work_of_separation_J_per_m2": 0.98, "shortest_distance_across_A": 2.61, "interface_dipole_eV": -0.06, "alignment": "straddling (type I), with the lower conduction edge in InGaSb₂ and the higher valence edge in InGaSb₂"}, "standard_errors": {"work_of_separation_J_per_m2": 0.01, "valence_offset_eV": 0.03, "conduction_offset_eV": 0.03, "interface_dipole_eV": 0.05, "shortest_distance_across_A": 0.08}, "definitions": {"valence_offset_eV": "The film's valence edge less the substrate's.", "conduction_offset_eV": "The film's conduction edge less the substrate's.", "work_of_separation_J_per_m2": "The energy to part the interface into two relaxed slabs, with the film still strained.", "shortest_distance_across_A": "The shortest distance between an atom of the substrate and one of the film.", "interface_dipole_eV": "How far joining raises the film's levels against the substrate's, from where a common vacuum level puts them.", "standard_errors": "Rough allowances for tied endings, a field in a slab, charge in r²SCAN's bands or a semimetal's gap on the k-mesh. They aren't statistical, and leave out the method's own error."}, "search": ["the learned potential PET-MAD, with D3's dispersion, relaxed 64 placings of 4 pairs of endings, and has a work of separation of 1.01 J/m² for this one", "CdZnTe₂ ends, before relaxing and in one cell of its face, in ZnTe, CdTe at 2.2 Å", "InGaSb₂ ends, before relaxing and in one cell of its face, in GaSb, InSb at 2.2 Å", "CdZnTe₂'s indices are on its ordered cell's axes, and its (100) is the (110) face of its parent zincblende", "InGaSb₂'s indices are on its ordered cell's axes, and its (100) is the (110) face of its parent zincblende"], "other_endings": ["in the same DFT with CdZnTe₂ ending in CdTe, ZnTe at 2.2 Å and InGaSb₂ ending in InSb, GaSb at 2.2 Å, which ranks 0.02 J/m² behind: valence offset +0.78 eV, conduction offset −0.64 eV, dipole −0.10 eV and work of separation 0.96 J/m², with a bare ionisation energy of 5.32 eV for CdZnTe₂, a bare ionisation energy of 4.43 eV for InGaSb₂ and Sb–Cd nearest across (its joined cell's furthest atom, of Te, moved 0.16 Å)", "in the same DFT with InGaSb₂ ending in InSb, GaSb at 2.2 Å, which ranks 0.02 J/m² behind: valence offset +0.83 eV, conduction offset −0.59 eV, dipole −0.16 eV and work of separation 0.96 J/m², with a bare ionisation energy of 4.43 eV for InGaSb₂ and Sb–Zn nearest across (its joined cell's furthest atom, of In, moved 0.12 Å)", "another pair of endings ties with the first, in this ranking or in the potential's alone, so its values could have come first"], "bonding": "shortest distance across 2.61 Å (Sb–Zn, the film's atom first); contacts within 1.17 times their covalent radii and 0.7 Å of both atoms' shortest: Sb–Zn 3.5 per nm² at 2.61 Å, Ga–Te 3.5 per nm² at 2.71 Å", "structure": {"cell_A": [[4.431, 0.0, 0.0], [0.0, 6.381, 0.0], [0.0, 0.0, 56.0]], "symbols": "Cd Te Zn Te Cd Te Zn Te Cd Te Zn Te Cd Te Zn Te Cd Te Zn Te In Sb Ga Sb In Sb Ga Sb In Sb Ga Sb In Sb Ga Sb In Sb Ga Sb", "substrate_atoms": 20, "positions_from_the_learned_potential_A": [[4.43, 5.92, 7.52], [2.21, 4.46, 6.8], [2.21, 3.23, 9.1], [4.43, 1.75, 9.16], [0.0, 0.0, 11.37], [2.22, 4.65, 11.37], [2.22, 3.19, 13.58], [0.0, 1.73, 13.58], [0.0, 0.0, 15.8], [2.22, 4.65, 15.8], [2.22, 3.19, 18.01], [0.0, 1.73, 18.01], [0.0, 0.0, 20.23], [2.22, 4.65, 20.23], [2.21, 3.18, 22.41], [4.43, 1.72, 22.46], [0.0, 0.02, 24.7], [2.22, 4.66, 24.61], [2.21, 3.3, 26.86], [4.43, 1.77, 26.94], [2.19, 2.88, 48.46], [4.41, 1.39, 49.2], [4.43, 0.19, 46.82], [2.21, 5.07, 46.76], [2.2, 3.33, 44.54], [4.42, 1.62, 44.53], [4.42, 0.14, 42.31], [2.21, 5.03, 42.31], [2.2, 3.33, 40.08], [4.42, 1.62, 40.08], [4.42, 0.14, 37.85], [2.21, 5.03, 37.85], [2.2, 3.33, 35.63], [4.42, 1.62, 35.63], [4.42, 0.12, 33.42], [2.21, 5.02, 33.39], [2.21, 3.35, 31.13], [4.43, 1.62, 31.22], [4.43, 0.08, 29.06], [2.21, 4.98, 28.85]], "relaxed_positions_A": [[4.43, 5.92, 7.52], [2.21, 4.46, 6.8], [2.21, 3.23, 9.1], [4.43, 1.75, 9.16], [0.0, 0.0, 11.37], [2.22, 4.65, 11.37], [2.22, 3.19, 13.58], [0.0, 1.73, 13.58], [0.0, 0.0, 15.8], [2.22, 4.65, 15.8], [2.22, 3.19, 18.01], [0.0, 1.73, 18.01], [0.0, 0.0, 20.23], [2.22, 4.65, 20.23], [2.22, 3.17, 22.41], [4.43, 1.71, 22.46], [0.0, 0.01, 24.71], [2.22, 4.66, 24.6], [2.21, 3.29, 26.87], [4.43, 1.76, 26.95], [2.2, 2.88, 48.47], [4.42, 1.39, 49.22], [4.43, 0.19, 46.83], [2.21, 5.08, 46.77], [2.21, 3.33, 44.55], [4.42, 1.62, 44.55], [4.42, 0.14, 42.32], [2.21, 5.03, 42.32], [2.21, 3.33, 40.09], [4.42, 1.62, 40.09], [4.42, 0.14, 37.86], [2.21, 5.03, 37.87], [2.21, 3.33, 35.64], [4.42, 1.62, 35.64], [4.43, 0.13, 33.43], [2.21, 5.02, 33.39], [2.21, 3.36, 31.13], [4.43, 1.64, 31.23], [4.43, 0.09, 29.08], [2.21, 5.0, 28.84]], "largest_force_eV_per_A": 0.009}, "notes_on_the_results": {"warnings": ["r²SCAN inverts InGaSb₂'s bands, at least with spin–orbit coupling, so its shifts are those of its p and s levels at Γ, which were told apart once beforehand. Its edges are less sure for that."]}, "run_times": ["structure search with the learned potential PET-MAD and D3 (40 atoms): 120 s on 16 vCPUs (Intel Xeon).", "r²SCAN+rVV10 potentials and edges of a bulk crystal in our DFT code, 2 runs (4 atoms): 4 to 5 s each on 16 vCPUs (AMD EPYC).", "HSE06 band edges of a bulk crystal in our DFT code, 2 runs (4 atoms): 6 to 8 s each on 16 vCPUs (AMD EPYC).", "r²SCAN+rVV10 relaxation of a slab in our DFT code, 7 runs (20 to 40 atoms): 32 to 122 s each on 16 vCPUs (AMD EPYC, Intel Xeon).", "r²SCAN+rVV10 single point of a slab in our DFT code, 7 runs (20 to 40 atoms): 26 to 84 s each on 16 vCPUs (Intel Xeon)."]}